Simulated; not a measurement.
{"formula": "CaBiO(PO4)", "space_group": "P-1", "property": "Bader charges", "method": {"name": "r²SCAN, with Bader's analysis of the density", "program": "our DFT code", "known_error": "In our tests on over 100 crystals, our DFT code's and VASP's mean charges of an element differed by 0.01 e in the median, and by about 0.3 e at most, in perchlorates, where our DFT code's match a calculation with all the electrons."}, "notes": ["Sites are numbered by element in the order of the structure's list, and are given only where an element's atoms differ by 0.05 e or more.", "A Bader charge is not an oxidation state: in a salt it's usually smaller, and in an alloy it also counts how the atoms share the space.", "Our own script averages the atoms' charges, and gives any maximum of the density on a bond between two like atoms of a non-metal or metalloid to those atoms.", "The values leave out spin–orbit coupling.", "The remaining notes are on the crystal's structure and ground state.", "With spin–orbit coupling a gap in r²SCAN is usually too narrow, so it needn't be nearer the real one than the gap without."], "values": {"mean_charges_e": {"Ca": 1.66, "Bi": 1.97, "P": 3.86, "O": -1.5}, "charges_of_unlike_sites_e": {"O1": -1.59, "O2": -1.54, "O3": -1.27, "O4": -1.55, "O5": -1.54}, "mean_basin_volumes_Å3": {"Ca": 12.0, "Bi": 20.1, "P": 2.8, "O": 15.4}}, "structure": {"cell": {"a": 5.569, "b": 6.676, "c": 6.923, "alpha": 106.25, "beta": 108.14, "gamma": 101.09}, "sites": [["Ca", "2i", 0.1677, 0.1047, 0.3208], ["Bi", "2i", 0.3918, 0.7286, 0.9488], ["P", "2i", 0.2009, 0.6671, 0.3808], ["O", "2i", 0.0202, 0.2307, 0.6075], ["O", "2i", 0.0869, 0.4234, 0.2302], ["O", "2i", 0.2484, 0.9991, 0.9628], ["O", "2i", 0.3775, 0.8036, 0.2984], ["O", "2i", 0.39, 0.6886, 0.6078]], "relaxed_in": "r²SCAN", "starting_structure": "a guess, made by putting other elements into another crystal's structure, and relaxing or resizing it with learned potentials"}, "ground_state": {"method": "r²SCAN", "program": "our DFT code", "energy_above_hull_meV_per_atom": 0, "magnetic_order": "none"}, "notes_on_the_results": {"notes": ["The remaining notes are on the crystal's structure and ground state.", "Without spin–orbit coupling, a wide gap in r²SCAN of an oxide of Bi is typically within about 10% of the measured edge of absorption."]}, "run_times": {"this_property": ["Our DFT code, r²SCAN single point with Bader charges (16 atoms, 200 k-points): 15 s on 16 vCPUs (AMD EPYC)."]}}